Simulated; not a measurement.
{"series": "Diffusion of Sn along interfaces of Rh (fcc)", "what_changes": "the liner or cap", "about": "These values are gathered from the members' own records, and the series may have further members that aren't given here. A pair of members is compared in the methods that have both. The methods disagree on it if two put it in opposite orders, each by more than any stated margin, and it's otherwise too close to tell if one is within that margin. Signs are counted likewise. A percentage is null where the mean size is within the margin. Agreement between methods doesn't show that they're right.", "quantities": [{"quantity": "activation energy in the easiest direction, in eV", "methods_and_checks": ["r²SCAN forms and saddles in the DFT code, from a learned potential's search, with the other methods as single points on those structures, scaled to their own lattices. They're at 0 K, with one defect in a small periodic cell. Each activation energy counts from the lowest state in its own cell, so an interface that binds the mover can have a higher one than the crystal and still carry more. H, B, C, N and O were made to travel only as interstitials. Guests weren't tried inside the liner or cap. This sort missed its lab check, of activation energies along wires' interfaces. Differences between liners or caps were off by 0.39 eV, or 128% of their measured size. Real liners and caps are often amorphous, and ours are crystals."], "members": [{"member": "coincidence interface of Rh(111) with N-terminated TiN(111)", "r²SCAN": 2.2, "PBEsol": 2.76, "RPBE": 1.83}, {"member": "coincidence interface of Rh(111) with O-terminated α-quartz SiO2(0001)", "note": "For Sn as an interstitial, or on a site beside an interstitial Rh atom, at the interface: the host can rebuild around it into a structure that is 0.07 eV lower in r²SCAN, at the relaxations' settings. That was set aside, so its forms here are only metastable, and a route through rebuilt ones might have a lower top.", "r²SCAN": 2.55, "PBEsol": 3.1, "RPBE": 2.92}, {"member": "coincidence interface of Rh(111) with Si-terminated 3C-SiC(111)", "r²SCAN": 2.94, "PBEsol": 3.28, "RPBE": 2.73}, {"member": "coincidence interface of Rh(111) with Ta-terminated WC-type TaN(0001)", "r²SCAN": 2.95, "PBEsol": 3.22, "RPBE": 2.73}, {"member": "coincidence interface of Rh(111) with Ti-terminated TiN(111)", "note": "For Sn in place of Rh, with one Rh vacancy, at the interface: the host can rebuild around it into a structure that is 0.51 eV lower in r²SCAN, at the relaxations' settings. That was set aside, so its forms here are only metastable, and a route through rebuilt ones might have a lower top.", "r²SCAN": 3.12, "PBEsol": 3.38, "RPBE": 2.9}, {"member": "coincidence interface of Rh(111) with β-Si3N4(0001)", "r²SCAN": 2.75, "PBEsol": 2.78, "RPBE": 2.59}], "agreement": {"margin": 0.05, "all methods": {"on_each_member's_sign": {"agree": 6, "disagree": 0}, "on_each_pair's_order": {"agree": 9, "disagree": 3, "too_close_to_tell": 3}}, "PBEsol against r²SCAN": {"on_each_member's_sign": {"agree": 6, "disagree": 0}, "on_each_pair's_order": {"agree": 12, "disagree": 1, "too_close_to_tell": 2}, "mean_difference": 0.335, "mean_absolute_difference_as_percent_of_the_mean_size": 12.2, "mean_absolute_difference_in_changes_between_members_as_percent_of_their_mean_size": 59.9}, "RPBE against r²SCAN": {"on_each_member's_sign": {"agree": 6, "disagree": 0}, "on_each_pair's_order": {"agree": 10, "disagree": 3, "too_close_to_tell": 2}, "mean_difference": -0.135, "mean_absolute_difference_as_percent_of_the_mean_size": 9.4, "mean_absolute_difference_in_changes_between_members_as_percent_of_their_mean_size": 64.9}}}, {"quantity": "segregation energy of the lowest state, in eV (negative where it's bound)", "methods_and_checks": ["r²SCAN forms and saddles in the DFT code, from a learned potential's search, with the other methods as single points on those structures, scaled to their own lattices. They're at 0 K, with one defect in a small periodic cell. Each activation energy counts from the lowest state in its own cell, so an interface that binds the mover can have a higher one than the crystal and still carry more. H, B, C, N and O were made to travel only as interstitials. Guests weren't tried inside the liner or cap. This sort missed its lab check, of activation energies along wires' interfaces. Differences between liners or caps were off by 0.39 eV, or 128% of their measured size. Real liners and caps are often amorphous, and ours are crystals."], "members": [{"member": "coincidence interface of Rh(111) with N-terminated TiN(111)", "r²SCAN": -0.22, "PBEsol": -0.2, "RPBE": -0.21}, {"member": "coincidence interface of Rh(111) with O-terminated α-quartz SiO2(0001)", "note": "For Sn as an interstitial, or on a site beside an interstitial Rh atom, at the interface: the host can rebuild around it into a structure that is 0.07 eV lower in r²SCAN, at the relaxations' settings. That was set aside, so its forms here are only metastable, and a route through rebuilt ones might have a lower top.", "r²SCAN": -0.92, "PBEsol": -1.33, "RPBE": -1.46}, {"member": "coincidence interface of Rh(111) with Si-terminated 3C-SiC(111)", "r²SCAN": -0.12, "PBEsol": -0.11, "RPBE": -0.12}, {"member": "coincidence interface of Rh(111) with Ta-terminated WC-type TaN(0001)", "r²SCAN": -0.25, "PBEsol": -0.28, "RPBE": -0.28}, {"member": "coincidence interface of Rh(111) with Ti-terminated TiN(111)", "note": "For Sn in place of Rh, with one Rh vacancy, at the interface: the host can rebuild around it into a structure that is 0.51 eV lower in r²SCAN, at the relaxations' settings. That was set aside, so its forms here are only metastable, and a route through rebuilt ones might have a lower top.", "r²SCAN": -0.21, "PBEsol": -0.22, "RPBE": -0.22}, {"member": "coincidence interface of Rh(111) with β-Si3N4(0001)", "r²SCAN": -0.56, "PBEsol": -0.68, "RPBE": -0.57}], "agreement": {"margin": 0.05, "all methods": {"on_each_member's_sign": {"agree": 6, "disagree": 0}, "on_each_pair's_order": {"agree": 12, "disagree": 0, "too_close_to_tell": 3}}, "PBEsol against r²SCAN": {"on_each_member's_sign": {"agree": 6, "disagree": 0}, "on_each_pair's_order": {"agree": 12, "disagree": 0, "too_close_to_tell": 3}, "mean_difference": -0.09, "mean_absolute_difference_as_percent_of_the_mean_size": 26.3, "mean_absolute_difference_in_changes_between_members_as_percent_of_their_mean_size": 50.4}, "RPBE against r²SCAN": {"on_each_member's_sign": {"agree": 6, "disagree": 0}, "on_each_pair's_order": {"agree": 12, "disagree": 0, "too_close_to_tell": 3}, "mean_difference": -0.0967, "mean_absolute_difference_as_percent_of_the_mean_size": 26.3, "mean_absolute_difference_in_changes_between_members_as_percent_of_their_mean_size": 55.9}}}, {"quantity": "activation energy in the easiest direction less the perfect crystal's, in eV", "methods_and_checks": ["r²SCAN forms and saddles in the DFT code, from a learned potential's search, with the other methods as single points on those structures, scaled to their own lattices. They're at 0 K, with one defect in a small periodic cell. Each activation energy counts from the lowest state in its own cell, so an interface that binds the mover can have a higher one than the crystal and still carry more. H, B, C, N and O were made to travel only as interstitials. Guests weren't tried inside the liner or cap. This sort missed its lab check, of activation energies along wires' interfaces. Differences between liners or caps were off by 0.39 eV, or 128% of their measured size. Real liners and caps are often amorphous, and ours are crystals."], "members": [{"member": "coincidence interface of Rh(111) with N-terminated TiN(111)", "r²SCAN": -1.22, "PBEsol": -0.99, "RPBE": -1.33}, {"member": "coincidence interface of Rh(111) with O-terminated α-quartz SiO2(0001)", "note": "For Sn as an interstitial, or on a site beside an interstitial Rh atom, at the interface: the host can rebuild around it into a structure that is 0.07 eV lower in r²SCAN, at the relaxations' settings. That was set aside, so its forms here are only metastable, and a route through rebuilt ones might have a lower top.", "r²SCAN": -0.87, "PBEsol": -0.65, "RPBE": -0.25}, {"member": "coincidence interface of Rh(111) with Si-terminated 3C-SiC(111)", "r²SCAN": -0.48, "PBEsol": -0.48, "RPBE": -0.43}, {"member": "coincidence interface of Rh(111) with Ta-terminated WC-type TaN(0001)", "r²SCAN": -0.47, "PBEsol": -0.53, "RPBE": -0.43}, {"member": "coincidence interface of Rh(111) with Ti-terminated TiN(111)", "note": "For Sn in place of Rh, with one Rh vacancy, at the interface: the host can rebuild around it into a structure that is 0.51 eV lower in r²SCAN, at the relaxations' settings. That was set aside, so its forms here are only metastable, and a route through rebuilt ones might have a lower top.", "r²SCAN": -0.3, "PBEsol": -0.37, "RPBE": -0.26}, {"member": "coincidence interface of Rh(111) with β-Si3N4(0001)", "r²SCAN": -0.67, "PBEsol": -0.98, "RPBE": -0.58}], "agreement": {"margin": 0.05, "all methods": {"on_each_member's_sign": {"agree": 6, "disagree": 0}, "on_each_pair's_order": {"agree": 9, "disagree": 3, "too_close_to_tell": 3}}, "PBEsol against r²SCAN": {"on_each_member's_sign": {"agree": 6, "disagree": 0}, "on_each_pair's_order": {"agree": 12, "disagree": 1, "too_close_to_tell": 2}, "mean_difference": 0.00167, "mean_absolute_difference_as_percent_of_the_mean_size": 22.2, "mean_absolute_difference_in_changes_between_members_as_percent_of_their_mean_size": 60.6}, "RPBE against r²SCAN": {"on_each_member's_sign": {"agree": 6, "disagree": 0}, "on_each_pair's_order": {"agree": 10, "disagree": 3, "too_close_to_tell": 2}, "mean_difference": 0.122, "mean_absolute_difference_as_percent_of_the_mean_size": 23.7, "mean_absolute_difference_in_changes_between_members_as_percent_of_their_mean_size": 63.6}}}, {"quantity": "activation energy of that mover's dilute flux in the easiest direction less the perfect crystal's, in eV (with the segregation energy counted)", "methods_and_checks": ["r²SCAN forms and saddles in the DFT code, from a learned potential's search, with the other methods as single points on those structures, scaled to their own lattices. They're at 0 K, with one defect in a small periodic cell. Each activation energy counts from the lowest state in its own cell, so an interface that binds the mover can have a higher one than the crystal and still carry more. H, B, C, N and O were made to travel only as interstitials. Guests weren't tried inside the liner or cap. This sort missed its lab check, of activation energies along wires' interfaces. Differences between liners or caps were off by 0.39 eV, or 128% of their measured size. Real liners and caps are often amorphous, and ours are crystals."], "members": [{"member": "coincidence interface of Rh(111) with N-terminated TiN(111)", "r²SCAN": -1.44, "PBEsol": -1.2, "RPBE": -1.54}, {"member": "coincidence interface of Rh(111) with O-terminated α-quartz SiO2(0001)", "note": "For Sn as an interstitial, or on a site beside an interstitial Rh atom, at the interface: the host can rebuild around it into a structure that is 0.07 eV lower in r²SCAN, at the relaxations' settings. That was set aside, so its forms here are only metastable, and a route through rebuilt ones might have a lower top.", "r²SCAN": -1.79, "PBEsol": -1.98, "RPBE": -1.71}, {"member": "coincidence interface of Rh(111) with Si-terminated 3C-SiC(111)", "r²SCAN": -0.6, "PBEsol": -0.59, "RPBE": -0.56}, {"member": "coincidence interface of Rh(111) with Ta-terminated WC-type TaN(0001)", "r²SCAN": -0.72, "PBEsol": -0.81, "RPBE": -0.72}, {"member": "coincidence interface of Rh(111) with Ti-terminated TiN(111)", "note": "For Sn in place of Rh, with one Rh vacancy, at the interface: the host can rebuild around it into a structure that is 0.51 eV lower in r²SCAN, at the relaxations' settings. That was set aside, so its forms here are only metastable, and a route through rebuilt ones might have a lower top.", "r²SCAN": -0.5, "PBEsol": -0.59, "RPBE": -0.49}, {"member": "coincidence interface of Rh(111) with β-Si3N4(0001)", "r²SCAN": -1.23, "PBEsol": -1.66, "RPBE": -1.15}], "agreement": {"margin": 0.05, "all methods": {"on_each_member's_sign": {"agree": 6, "disagree": 0}, "on_each_pair's_order": {"agree": 13, "disagree": 1, "too_close_to_tell": 1}}, "PBEsol against r²SCAN": {"on_each_member's_sign": {"agree": 6, "disagree": 0}, "on_each_pair's_order": {"agree": 13, "disagree": 1, "too_close_to_tell": 1}, "mean_difference": -0.0917, "mean_absolute_difference_as_percent_of_the_mean_size": 16.7, "mean_absolute_difference_in_changes_between_members_as_percent_of_their_mean_size": 41.7}, "RPBE against r²SCAN": {"on_each_member's_sign": {"agree": 6, "disagree": 0}, "on_each_pair's_order": {"agree": 15, "disagree": 0}, "mean_difference": 0.0183, "mean_absolute_difference_as_percent_of_the_mean_size": 4.9, "mean_absolute_difference_in_changes_between_members_as_percent_of_their_mean_size": 12.3}}}]}